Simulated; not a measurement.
{"reaction": "IrCl(CO)2 + SiH2Cl2 → IrH(SiHCl2)Cl(CO)2", "what": "Oxidative addition in the gas: the metal inserts into the Si–H bond of SiH2Cl2.", "about": "One reaction of two uncharged molecules in the gas. The first is a precursor for atomic layer or chemical vapour deposition, a fragment of one or the product of its earlier exchanges, and the other a co-reactant, etchant, by-product or radical that it may meet. Such reactions run where doses overlap, and are only analogues of those on a surface. The reaction was listed by rule, so the same pair may react faster in another way, and its molecules may never have been made. Each is taken as a monomer, though some, such as BH3 and many of Al's, dimerise. Formulas show which atoms are joined, and no multiple bonds.", "method": {"program": "PySCF 2.15.1, in Gaussian basis sets with density fitting. Elements beyond Kr have scalar-relativistic core potentials, and lighter ones no relativity.", "search": "The learned potential OrbMol-v2 searched each molecule's shapes, conformers and spins. It sought the path from random guesses with the bonds half made, and by drawing the free molecules together, and followed each saddle down on both sides. Isomers of one complex are taken to interconvert freely.", "structures": "The lowest few forms of each molecule and the lowest path's saddles were relaxed in ωB97X-D3(BJ), in def2-TZVP with def2-SVP on C and H. So were that path's intermediates, and the reactants' complex and the deepest one where the potential binds them by over 34 kJ/mol, in one whole spin. That functional also gave the harmonic vibrations (by finite differences), the dipoles, the Mayer bond orders and the Hirshfeld charges, whose free atoms are spherical, spin-restricted Hartree–Fock ones.", "energies": "Single points on those structures in def2-TZVPD, with no counterpoise correction. ωB97M-V is the main method, and each molecule has the spin that is lowest in it. Open shells are unrestricted, and so is a singlet saddle, pair's complex or molecule with a partly filled d shell, where ωB97X-D3(BJ) finds that lower. Those states were tested for stability only in that functional, from which the others start. The d⁰ molecules of Cr, Ru and Os were tested too, unless a doubt says otherwise, but are taken as open shells only where all four functionals prefer that by 8 kJ/mol or more, since exact exchange favours it. Other singlet molecules are restricted and untested. r²SCAN has no exact exchange, and usually puts barriers too low. Spin–orbit coupling is left out, but for the levels of free O, OH and halogen atoms, which are from separate first-order PBE0 runs in our DFT code.", "CCSD(T)": "On restricted Hartree–Fock orbitals with a frozen core, in def2-TZVPP, plus MP2's change on going to def2-QZVPP. It isn't extrapolated to a complete basis. Transition metals' outer s and p shells, and the d shells of Ga to Br and In to I, are correlated in these valence bases with no counterpoise correction, which overbinds their saddles and complexes (by up to 26 kJ/mol, or 39%, in a few tests in MP2).", "thermal_terms": "Ideal gases at 1 bar, of rigid rotors with unscaled harmonic vibrations, each in one conformer. The entropy of modes under about 100 cm⁻¹ is damped by Grimme's formula. All the methods share these terms.", "rates": "Transition-state theory from the free reactants over each saddle, with Eckart's tunnelling. That is in series with their meeting, as hard spheres 5 Å across, and with the products' parting, by detailed balance with such a meeting (or for a single product, with its falling apart at kT/h). They're forward rates, in the limit of high pressure, with any complex in a steady state. An error of 10 kJ/mol changes one eightfold at 300 °C. The shared entropies' error can be tenfold too, and isn't in the spread."}, "known_errors": ["Against measurements on small molecules, ωB97M-V missed three of our five marks. Its reaction enthalpies are off by 7 kJ/mol on average (8%) in 27 cases with no transition metal, which passed, and by 20 (24%) in 14 with one, which missed. Its 16 rates of abstraction are off threefold on average, which passed. Its 12 other rates are off twentyfold, and their changes between like cases by 106%, which missed. The worst are its only two of transition metals: Ti(NMe2)4 with NH3 is ten million times too slow, for no known reason, and Fe(CO)4 with H2, which changes spin, 20,000 times too fast. Its 20 activation energies are off by 7 kJ/mol (42%), which missed. In that order CCSD(T), which lacks that Ti case, is off by 6%, 16%, elevenfold, eightfold and 21%. Four more cases have no calculated rate. Nearly all the rates are of silanes and germanes, and none is of Mo, W, Ru, Rh or Ir, nor of an exchange between centres, a silylation, an addition to an oxo or a transfer of O.", "In 47 random cases with a rate, most of them small, a separate search from other random starts gave one over ten times higher in 1 (2%), by 300,000 times, and over ten times lower in 2.", "DFT refines only the potential's lowest saddle for a stage, unless that fails. "], "molecules": {"IrCl(CO)2": {"spin": "singlet", "charges_e": ["Ir +0.11"], "dipole_D": 1.59, "symmetry_number": 2}, "SiH2Cl2": {"spin": "singlet", "reacting_bonds": ["Si–H 1.47 Å, order 0.94"], "charges_e": ["Si +0.35"], "dipole_D": 1.23, "symmetry_number": 2}, "IrH(SiHCl2)Cl(CO)2": {"spin": "singlet", "reacting_bonds": ["Ir–Si 2.29 Å, order 0.96", "Ir–H 1.58 Å, order 0.75"], "charges_e": ["Ir +0.04"], "dipole_D": 2.69, "symmetry_number": 1}}, "the_parted_bond_in_the_product": "Si–H 2.25 Å, order 0.19", "reaction_enthalpy_at_298_K_kJ_mol": {"ωB97M-V": -139.3, "PW6B95-D3(BJ)": -119.6, "PBE0-D3(BJ)": -126.6, "r²SCAN-D4": -119.0, "CCSD(T)": -126.7, "range": "20.3 kJ/mol, 16% of their mean size", "signs": "agree"}, "of_which_zero_point_kJ_mol": 3.4, "reaction_entropy_at_298_K_J_mol_K": -165.7, "ωB97M-V_reaction_free_energy_at_1_bar_kJ_mol": {"100 °C": -76.6, "200 °C": -58.9, "300 °C": -41.3, "400 °C": -23.8}, "paths": [{"whole_spin": "singlet", "tries": 192, "path": "The lowest that one search found. A lower one may exist.", "another_search": "Those tries were in two searches, and the other's path is 3.2 powers of ten slower at 300 °C in ωB97M-V.", "stages": [{"no_barrier": "On the potential the free reactants can fall together into the product with no barrier. ωB97X-D3(BJ) single points at 24 places on that approach, from +2 to -165 kJ/mol over those molecules in their lowest spins, show none over 4 kJ/mol, though one between two of them wouldn't show, and that functional and basis tend to bind more than ωB97M-V does."}], "lowest_complexes_found": [{"what": "the reactants' complex", "enthalpy_over_the_free_reactants_at_298_K_kJ_mol": {"ωB97M-V": -73.5, "PW6B95-D3(BJ)": -66.6, "PBE0-D3(BJ)": -68.0, "r²SCAN-D4": -59.6, "range": "13.9 kJ/mol, 21% of their mean size", "signs": "agree"}, "entropy_at_298_K_J_mol_K": -169.2, "parting": ["Si–H 1.46 Å, order 0.95"], "forming": ["Ir–Si 3.66 Å, order 0.00", "Ir–H 4.01 Å, order 0.00"], "other_bonds_between_the_two": ["Ir–Cl 2.43 Å, order 0.39", "Cl–Si 2.86 Å, order 0.23"], "charge_on_the_first_reactants_atoms_e": -0.13}]}], "rates": {"caution": "Some of these results are doubtful; see the notes after them.", "no_saddle": "The methods enter only by the reaction's free energy, so their agreement says nothing of the rate's error.", "°C": [100, 200, 300, 400], "log10_rate_constant_cm3_per_molecule_and_s": {"hard spheres": [-9.6, -9.5, -9.5, -9.5]}, "ωB97M-V_log10_chance_per_collision": [0.0, 0.0, 0.0, 0.0], "ωB97M-V_limited_at_300_°C_by": "the reactants' meeting, so this is only a ceiling, and the need to line up can make the real rate far lower", "notes_on_the_results": {"caution": ["The other search's path has a saddle, whose enthalpy in ωB97M-V is -33 kJ/mol over the free reactants, and gives a log10 rate constant of -12.7 at 300 °C. The path here may go through as narrow a pass, whose entropy its ceiling leaves out, so the real rate may be as low as that."]}}, "doubts": ["A single product has to lose its energy in collisions, so at a reactor's low pressure the rate can be far lower, or the product may fall apart in another way.", "Some of these results are doubtful; see the notes after them."], "notes_on_the_results": {"doubts": ["The other search's path has a saddle, whose enthalpy in ωB97M-V is -33 kJ/mol over the free reactants, and gives a log10 rate constant of -12.7 at 300 °C. The path here may go through as narrow a pass, whose entropy its ceiling leaves out, so the real rate may be as low as that."]}, "run_times": ["search over shapes, conformers and spins, with the learned potential OrbMol-v2, 3 runs (5 to 11 atoms): 13 to 70 s each on 4 vCPUs (AMD EPYC, Intel Xeon).", "ωB97X-D3(BJ) relaxations and vibrations, and single points in four functionals, in PySCF (6 atoms): 1,696 s on 16 vCPUs (AMD EPYC).", "ωB97X-D3(BJ) relaxations and vibrations, and single points in four functionals, in PySCF (5 atoms): 66 s on 4 vCPUs (AMD EPYC).", "ωB97X-D3(BJ) relaxations and vibrations, and single points in four functionals, in PySCF (11 atoms): 2,466 s on 8 vCPUs (Intel Xeon).", "search for a reaction's path, with the learned potential OrbMol-v2, 2 runs (11 atoms): 210 to 329 s each on 16 vCPUs (AMD EPYC).", "ωB97X-D3(BJ) saddle search and vibrations, and single points in four functionals, in PySCF (11 atoms): 2,933 s on 8 vCPUs (Intel Xeon).", "ωB97X-D3(BJ) relaxation of a complex, its vibrations, and single points in four functionals, in PySCF, 2 runs (11 atoms): 1,346 to 1,716 s each on 8 vCPUs (AMD EPYC).", "CCSD(T) in a triple-zeta basis, and MP2 in that and a quadruple-zeta one, in PySCF, 2 runs (11 atoms): 2,698 to 3,624 s each on 32 vCPUs (AMD EPYC, Intel Xeon).", "ωB97X-D3(BJ) single points along a path, in PySCF (11 atoms): 744 s on 8 vCPUs (AMD EPYC).", "CCSD(T) in a triple-zeta basis, and MP2 in that and a quadruple-zeta one, in PySCF (6 atoms): 553 s on 8 vCPUs (AMD EPYC).", "CCSD(T) in a triple-zeta basis, and MP2 in that and a quadruple-zeta one, in PySCF (5 atoms): 63 s on 4 vCPUs (AMD EPYC)."]}